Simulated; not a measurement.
{"formula": "La2AgSn3", "space_group": "Fmmm", "property": "plasma frequency and Fermi velocity", "method": {"name": "r²SCAN", "program": "The DFT code and BoltzTraP2 26.3.1", "known_error": "In our tests on 28 metals, its plasma frequencies missed the measured ones by 13% in the median and were mostly too high, most of all in the magnets Fe and FeSn, at 1.7 and 2.6 times the measured."}, "notes": ["BoltzTraP2 interpolated the bands from 724 irreducible k-points. The sums over the Fermi surface are at 300 K, without spin–orbit coupling. The plasma frequency is Drude's, unscreened. All electrons are taken to have one mean free path λ, which isn't calculated. Correlations that make electrons heavier are left out."], "values": {"plasma_frequency_eV": 2.4, "rms_fermi_velocity_1e5_m_per_s": 4.28, "resistivity_times_mean_free_path_1e-16_ohm_m2": 39.6, "lowest_plasma_frequency_eV": 2.17, "highest_plasma_frequency_eV": 2.7, "resistivity_times_mean_free_path_along_best_axis_1e-16_ohm_m2": 34.5, "resistivity_times_mean_free_path_along_worst_axis_1e-16_ohm_m2": 46.3}, "structure": {"cell": {"a": 9.489, "b": 8.828, "c": 16.34}, "sites": [["La", "8f", 0.25, 0.25, 0.25], ["La", "8h", 0, 0.2421, 0], ["Ag", "8i", 0, 0, 0.3326], ["Sn", "8i", 0, 0, 0.1698], ["Sn", "16n", 0.2604, 0, 0.0855]], "relaxed_in": "r²SCAN", "starting_structure": "a guess, made by putting other elements into a known structure and scaling its cell"}, "ground_state": {"method": "r²SCAN", "program": "dft", "energy_above_hull_meV_per_atom": 57, "magnetic_order": "none"}, "notes_on_the_results": {"notes": ["The plasma frequency is 2.70 eV along a, 2.30 along c and 2.17 along b, with a root mean square of 2.40. On their own k-mesh, these sums have 0.34 states per eV and atom at the Fermi level.", "The resistivity times λ is 34.5 × 10⁻¹⁶ Ω m² along a, 39.7 along b and 46.3 along c, with a harmonic mean of 39.6."]}, "run_times": {"this_property": ["r²SCAN single point with band energies, 7 runs (12 atoms, 147 k-points): from 13 s (bands at 50 k-points) to 57 s (bands at 724 k-points) on 16 vCPUs (AMD EPYC), summing to 4.8 min.", "BoltzTraP2, band interpolation and Boltzmann transport, 4 runs (12 atoms, 6 bands): from 3 s (50 irreducible k-points) to 4 s (724 irreducible k-points) on 4 vCPUs (Intel Xeon), summing to 13 s.", "Together these used 78 vCPU-minutes."]}}